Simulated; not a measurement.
{"material": "Pnma HfSi(110) on F-43m SiC(110)", "family": "metals on semiconductors and insulators", "design": {"substrate": "SiC", "film": "HfSi", "fit": 1}, "method": "One abrupt interface between two stoichiometric slabs in vacuum, at 0 K, with the film strained to the substrate. Indices are on the axes of each space group's standard setting. Each crystal was relaxed beforehand in r²SCAN+rVV10 in VASP. The learned potential PET-MAD ranked its faces and endings, and with D3 chose the arrangement, and but for magnetic metals and some other magnets set the film's thinning and inner displacements and each slab's far face, which DFT holds as they are. r²SCAN+rVV10 in our DFT code (PAW, 480 eV, dipole correction) relaxed up to 6 Å on each side of the interface, and the same atoms of each slab alone, for up to three pairs of endings. The values are those of the pair with the highest work of separation less the cost of its two cuts, which is the potential's less what the bare slabs gain in DFT. Band edges are those of the unstrained bulk crystals in HSE06, plus any spin–orbit shift from r²SCAN in VASP, lined up by the atoms' potentials in each slab's middle, and followed to the interface along any field there.", "check_against_measurements": {"summary": "The barriers were compared with published measurements on 249 pairs, whatever face was measured and with a pair's two barriers related by its measured gap, and were 0.45 eV off for electrons and 0.53 for holes (root mean square), with the largest misses on wide gaps. Their differences between two substrates under one metal beat predicting none, though for electrons only narrowly without the gaps of over 5 eV, but those between two metals on one substrate didn't: they were 0.44 eV off against 0.38, though 70% of those measured at 0.2 eV or more had the right sign. The works were compared with those of 62 pairs, mostly from liquid drops on ceramics or glass and then raised by 28% (the median by which the solid metals' calculated surface energies exceed their liquids' measured surface tensions), and were 0.76 J/m² too high on average, most of all on nitrides, SiC and diamond, and their differences were worse than predicting none (1.04 against 0.54 J/m²). The dipole is unchecked. Where two metals' barriers were calculated to differ by 0.65 eV or more, the measured difference was typically a third of that, so a ranking of metals is the calculation's, and may not hold in real contacts. The 25 electron barriers that were calculated at 0.6 eV or less, with 1.5 eV or more for holes, were 0.5 eV too low on average. About a fifth of the library was added after this comparison: most of its magnets, ordered alloys and semimetals, every crystal of over 24 atoms, and those with Pr, Nd or a noble gas. Eleven electron barriers with those metals, seven of them Cr's, were then 0.77 eV off, or 0.43 without Cr on BN, which was 2.2 eV too low. Three more were stopped unfinished.", "properties": {"electron barrier": {"bar": "missed, with an error in a change of substrate of 0.63 eV, against a bar of 0.40 and 1.31 for predicting no change", "least_change_taken_as_resolved": "0.65 eV"}, "hole barrier": {"bar": "missed, with an error in a change of substrate of 0.80 eV, against a bar of 0.40 and 1.71 for predicting no change", "least_change_taken_as_resolved": "0.8 eV"}}, "failed": {"a barrier's change between two metals on one substrate": "an error of 0.44 eV, against a bar of 0.40 and 0.38 for predicting no change", "work of separation": "an error in a change of 1.04 J/m², against a bar of 0.45 and 0.54 for predicting no change"}}, "known_limit": "Against measurements of liquid metals on crystals with a gap, this method's works of separation did worse than predicting no change. They are those of ideal, clean faces, and can be many times the measured ones, above all on diamond, SiC and nitrides. Our DFT code often warns that a k-mesh, which is shifted off Γ, lacks the crystal's symmetry. For 107 bulk crystals with that warning, the HSE06 gaps were within 0.1 eV of VASP's. Its effect on the slabs is untested.", "warnings": ["Nothing tests how far the two crystals would react in time, or whether this interface could be grown. Other faces, endings or oxygen contents can give very different values."], "caution": "Some of these results are doubtful; see the notes after them.", "substrate": {"formula": "SiC", "space_group": "F-43m", "lattice_lengths_A": [4.35, 4.35, 4.35], "face": "(110)", "cells_in_the_ending": 1, "outer_planes_before_relaxing": "SiC, SiC at 1.5 Å", "on_the_relaxed_bare_face": "each element's outermost atom lies at a depth of 0.0 Å for C and 0.2 Å for Si", "hse06_gap_eV": 2.22, "r2scan_rvv10_gap_without_spin_orbit_coupling_eV": 1.68, "spin_orbit_coupling_included": false, "bare_ionisation_energy_eV": 6.72, "bare_electron_affinity_eV": 4.5}, "film": {"formula": "HfSi", "space_group": "Pnma", "lattice_lengths_A": [6.853, 3.761, 5.218], "face": "(110)", "cells_in_the_ending": 1, "outer_planes_before_relaxing": "Hf, Si₂ at 0.6 Å, Hf at 1.2 Å, Hf at 1.6 Å", "on_the_relaxed_bare_face": "each element's outermost atom lies at a depth of 0.0 Å for Hf and 0.1 Å for Si", "note": "The lattice lengths are the unstrained crystal's, and the bare levels the strained film's.", "bare_work_function_eV": 3.81}, "fit": "1 cell of HfSi(110) on 3 of SiC(110), with [001] along [1-1-2], in 40.1 Å² and 100 atoms; the film is strained by +2.1% and −3.6% in the plane and +0.5% along its normal", "values": {"electron_barrier_eV": 0.17, "hole_barrier_eV": 2.05, "work_of_separation_J_per_m2": 3.02, "shortest_distance_across_A": 1.92, "interface_dipole_eV": -0.86}, "standard_errors": {}, "definitions": {"electron_barrier_eV": "The substrate's conduction edge less the Fermi level.", "hole_barrier_eV": "The Fermi level less the substrate's valence edge.", "work_of_separation_J_per_m2": "The energy to part the interface into two relaxed slabs, with the film still strained.", "shortest_distance_across_A": "The shortest distance between an atom of the substrate and one of the film.", "interface_dipole_eV": "How far joining raises the film's levels against the substrate's, from where a common vacuum level puts them."}, "search": ["the learned potential PET-MAD, with D3's dispersion, relaxed 64 placings of 2 pairs of endings, and has a work of separation of 3.15 J/m² for this one", "SiC ends, before relaxing and in one cell of its face, in SiC, SiC at 1.5 Å", "HfSi ends, before relaxing and in one cell of its face, in Hf, Si₂ at 0.6 Å, Hf at 1.2 Å, Hf at 1.6 Å"], "other_endings": ["in the same DFT with HfSi ending in Si, Hf at 0.4 Å, Hf at 0.9 Å, Si₂ at 1.5 Å (the cut goes through a plane of Si₂, and leaves it partly filled, with Si), which ranks 0.42 J/m² behind: electron barrier 0.49 eV, hole barrier 1.74 eV, dipole −0.93 eV and work of separation 2.66 J/m², with a bare work function of 4.06 eV for HfSi and Si–C nearest across (its joined cell's furthest atom, of Hf, moved 0.24 Å; less sure, for states deep in a bare slab's gap)"], "bonding": "shortest distance across 1.92 Å (Si–C, the film's atom first); contacts within 1.17 times their covalent radii and 0.7 Å of both atoms' shortest: Si–C 5.0 per nm² at 1.92–1.94 Å, Hf–C 5.0 per nm² at 2.47–2.52 Å, Hf–Si 17.4 per nm² at 2.59–3.31 Å", "structure": {"cell_A": [[3.076, 4.35, 0.0], [-6.152, 4.35, 0.0], [0.0, 0.0, 43.2]], "symbols": "Si C Si C Si C Si C Si C Si C Si C Si C Si C Si C Si C Si C Si C Si C Si C Si C Si C Si C Si C Si C Si C Si C Si C Si C Si C Si C Si C Si C Si C Si C Si C Si C Si C Si C Si C Si C Hf Si Si Hf Hf Si Si Hf Hf Si Si Hf Hf Si Si Hf Hf Si Si Hf Hf Si Si Hf Hf Si Si Hf", "substrate_atoms": 72, "positions_from_the_learned_potential_A": [[-1.54, 6.3, 7.41], [-3.08, 5.48, 7.17], [-3.08, 4.35, 8.64], [-4.62, 3.29, 8.68], [-1.54, 6.52, 10.25], [-3.08, 5.43, 10.22], [-3.08, 4.35, 11.76], [-4.62, 3.27, 11.76], [-1.54, 6.53, 13.3], [-3.08, 5.44, 13.3], [-3.08, 4.35, 14.84], [-1.54, 7.61, 14.84], [-1.54, 6.53, 16.38], [-3.08, 5.44, 16.38], [-3.08, 4.35, 17.91], [-1.54, 7.61, 17.91], [-1.53, 6.53, 19.44], [-3.07, 5.45, 19.45], [-3.07, 4.36, 20.98], [-4.61, 3.27, 20.98], [-1.53, 6.56, 22.53], [-3.04, 5.44, 22.53], [-2.96, 4.29, 24.04], [-4.62, 3.36, 24.03], [-4.62, 6.3, 7.41], [-0.0, 1.13, 7.17], [-0.0, 0.0, 8.64], [1.54, 3.29, 8.68], [-4.62, 6.52, 10.25], [-0.0, 1.08, 10.22], [-0.0, 0.0, 11.76], [1.54, 3.27, 11.76], [-4.61, 6.53, 13.3], [0.0, 1.09, 13.3], [-6.15, 4.35, 14.84], [1.54, 3.26, 14.84], [1.54, 2.18, 16.38], [0.0, 1.09, 16.38], [-6.15, 4.35, 17.91], [1.54, 3.26, 17.91], [1.54, 2.17, 19.44], [-0.0, 1.09, 19.43], [-3.08, 8.69, 20.94], [1.54, 3.25, 21.0], [-4.62, 6.5, 22.53], [-0.03, 1.1, 22.44], [2.97, 4.29, 23.88], [1.49, 3.19, 24.07], [-1.54, 1.95, 7.41], [-0.0, 5.48, 7.17], [-0.0, 4.35, 8.64], [-1.54, 3.29, 8.68], [-1.54, 2.17, 10.25], [-0.0, 5.43, 10.22], [-0.0, 4.35, 11.76], [-1.54, 3.27, 11.76], [-1.54, 2.18, 13.3], [0.0, 5.44, 13.3], [0.0, 4.35, 14.84], [-1.54, 3.26, 14.84], [-1.54, 2.18, 16.38], [0.0, 5.44, 16.38], [0.0, 4.35, 17.91], [-1.54, 3.26, 17.91], [-1.54, 2.18, 19.45], [0.0, 5.44, 19.46], [0.0, 4.35, 21.0], [-1.54, 3.27, 20.99], [-1.54, 2.17, 22.51], [-0.0, 5.46, 22.55], [0.01, 4.35, 24.07], [-1.47, 3.21, 24.07], [-2.83, 7.22, 36.03], [-4.98, 5.46, 35.93], [-0.65, 5.84, 35.7], [-2.86, 4.05, 35.06], [-1.26, 1.31, 34.59], [-0.31, 3.86, 34.4], [-5.37, 4.2, 33.87], [1.74, 2.47, 33.47], [-1.33, 6.23, 33.0], [-3.44, 4.55, 32.52], [0.75, 4.82, 32.28], [-1.41, 3.04, 31.87], [0.16, 0.32, 31.32], [1.06, 2.87, 30.91], [-3.94, 3.14, 30.66], [-2.98, 5.82, 30.23], [0.09, 5.22, 29.66], [-2.01, 3.52, 29.25], [2.18, 3.85, 29.0], [0.02, 2.04, 28.52], [-4.56, 3.68, 28.13], [-3.61, 6.24, 27.74], [-2.58, 2.14, 27.26], [-1.61, 4.74, 26.82], [1.57, 4.12, 26.34], [-0.84, 2.37, 25.7], [-2.11, 7.06, 25.73], [-4.65, 5.48, 25.56]], "relaxed_positions_A": [[-1.54, 6.3, 7.41], [-3.08, 5.48, 7.17], [-3.08, 4.35, 8.64], [-4.62, 3.29, 8.68], [-1.54, 6.52, 10.25], [-3.08, 5.43, 10.22], [-3.08, 4.35, 11.76], [-4.62, 3.27, 11.76], [-1.54, 6.53, 13.3], [-3.08, 5.44, 13.3], [-3.08, 4.35, 14.84], [-1.54, 7.61, 14.84], [-1.54, 6.53, 16.38], [-3.08, 5.44, 16.38], [-3.08, 4.35, 17.91], [-1.54, 7.61, 17.91], [-1.53, 6.53, 19.46], [-3.07, 5.44, 19.45], [-3.07, 4.36, 20.99], [-4.61, 3.27, 21.0], [-1.53, 6.56, 22.55], [-3.04, 5.44, 22.55], [-2.95, 4.3, 24.08], [-4.63, 3.36, 24.07], [-4.62, 6.3, 7.41], [-0.0, 1.13, 7.17], [-0.0, 0.0, 8.64], [1.54, 3.29, 8.68], [-4.62, 6.52, 10.25], [-0.0, 1.08, 10.22], [-0.0, 0.0, 11.76], [1.54, 3.27, 11.76], [-4.61, 6.53, 13.3], [0.0, 1.09, 13.3], [-6.15, 4.35, 14.84], [1.54, 3.26, 14.84], [1.54, 2.18, 16.38], [0.0, 1.09, 16.38], [-6.15, 4.35, 17.91], [1.54, 3.26, 17.91], [1.53, 2.17, 19.45], [-0.0, 1.08, 19.44], [-3.08, 8.68, 20.96], [1.53, 3.24, 21.0], [-4.62, 6.49, 22.56], [-0.03, 1.08, 22.46], [2.97, 4.28, 23.91], [1.49, 3.17, 24.1], [-1.54, 1.95, 7.41], [-0.0, 5.48, 7.17], [-0.0, 4.35, 8.64], [-1.54, 3.29, 8.68], [-1.54, 2.17, 10.25], [-0.0, 5.43, 10.22], [-0.0, 4.35, 11.76], [-1.54, 3.27, 11.76], [-1.54, 2.18, 13.3], [0.0, 5.44, 13.3], [0.0, 4.35, 14.84], [-1.54, 3.26, 14.84], [-1.54, 2.18, 16.38], [0.0, 5.44, 16.38], [0.0, 4.35, 17.91], [-1.54, 3.26, 17.91], [-1.54, 2.18, 19.45], [0.0, 5.43, 19.46], [-0.0, 4.35, 21.01], [-1.54, 3.27, 20.99], [-1.54, 2.16, 22.51], [-0.0, 5.46, 22.56], [-0.01, 4.35, 24.1], [-1.48, 3.2, 24.05], [-2.86, 7.32, 36.1], [-5.0, 5.56, 36.0], [-0.67, 5.95, 35.77], [-2.89, 4.15, 35.12], [-1.28, 1.41, 34.66], [-0.33, 3.96, 34.46], [-5.39, 4.3, 33.94], [1.72, 2.58, 33.54], [-1.36, 6.33, 33.07], [-3.46, 4.65, 32.58], [0.73, 4.92, 32.35], [-1.43, 3.14, 31.94], [0.13, 0.43, 31.38], [1.03, 2.97, 30.98], [-3.97, 3.24, 30.71], [-3.0, 5.9, 30.28], [0.1, 5.33, 29.71], [-2.01, 3.59, 29.32], [2.19, 3.94, 29.02], [0.04, 2.13, 28.58], [-4.54, 3.77, 28.16], [-3.6, 6.33, 27.75], [-2.58, 2.22, 27.3], [-1.59, 4.81, 26.96], [1.58, 4.2, 26.34], [-0.88, 2.48, 25.75], [-2.12, 7.12, 25.8], [-4.66, 5.51, 25.61]], "largest_force_eV_per_A": 0.066}, "notes_on_the_results": {"warnings": ["The slab of SiC carries a field, by which its levels are put 0.15 eV lower at the interface than in its middle. The values are less sure for that.", "Alone, the slab of SiC has states deep in its gap, as a face that isn't fully reconstructed does. Its bare levels, the dipole and the work may therefore be far from a real surface's, and so may the line-up where the crystals hardly bond."]}, "run_times": ["structure search with the learned potential PET-MAD and D3 (100 atoms): 231 s on 16 vCPUs (Intel Xeon).", "r²SCAN+rVV10 potentials and edges of a bulk crystal in our DFT code (2 atoms): 6 s on 16 vCPUs (Intel Xeon).", "HSE06 band edges of a bulk crystal in our DFT code (2 atoms): 8 s on 16 vCPUs (Intel Xeon).", "r²SCAN+rVV10 relaxation of a slab in our DFT code, 5 runs (28 to 100 atoms): 39 to 203 s each on 16 vCPUs (Intel Xeon).", "r²SCAN+rVV10 single point of a slab in our DFT code, 5 runs (28 to 100 atoms): 33 to 134 s each on 16 vCPUs (Intel Xeon)."]}